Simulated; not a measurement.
{"reaction": "Pt(CH3)2(cod) + OH → Pt(CH2)(CH3)(cod) + H2O", "what": "Abstraction in the gas: OH takes H from C.", "abbreviations": {"cod": "1,5-cyclooctadiene, C8H12"}, "about": "One reaction of two uncharged molecules in the gas. The first is a precursor for atomic layer or chemical vapour deposition, a fragment of one or the product of its earlier exchanges, and the other a co-reactant, etchant, by-product or radical that it may meet. Such reactions run where doses overlap, and are only analogues of those on a surface. The reaction was listed by rule, so the same pair may react faster in another way, and its molecules may never have been made. Each is taken as a monomer, though some, such as BH3 and many of Al's, dimerise. Formulas show which atoms are joined, and no multiple bonds.", "method": {"program": "PySCF 2.15.1, in Gaussian basis sets with density fitting. Elements beyond Kr have scalar-relativistic core potentials, and lighter ones no relativity.", "search": "The learned potential OrbMol-v2 searched each molecule's shapes, conformers and spins. It sought the path from random guesses with the bonds half made, and by drawing the free molecules together, and followed each saddle down on both sides. Isomers of one complex are taken to interconvert freely.", "structures": "The lowest few forms of each molecule and the lowest path's saddles were relaxed in ωB97X-D3(BJ), in def2-TZVP with def2-SVP on C and H. So were that path's intermediates, and the reactants' complex and the deepest one where the potential binds them by over 34 kJ/mol, in one whole spin. That functional also gave the harmonic vibrations (by finite differences), the dipoles, the Mayer bond orders and the Hirshfeld charges, whose free atoms are spherical, spin-restricted Hartree–Fock ones.", "energies": "Single points on those structures in def2-TZVPD, with no counterpoise correction. ωB97M-V is the main method, and each molecule has the spin that is lowest in it. Open shells are unrestricted, and so is a singlet saddle, pair's complex or molecule with a partly filled d shell, where ωB97X-D3(BJ) finds that lower. Those states were tested for stability only in that functional, from which the others start. The d⁰ molecules of Cr, Ru and Os were tested too, unless a doubt says otherwise, but are taken as open shells only where all four functionals prefer that by 8 kJ/mol or more, since exact exchange favours it. Other singlet molecules are restricted and untested. r²SCAN has no exact exchange, and usually puts barriers too low. Spin–orbit coupling is left out, but for the levels of free O, OH and halogen atoms, which are from separate first-order PBE0 runs in our DFT code.", "thermal_terms": "Ideal gases at 1 bar, of rigid rotors with unscaled harmonic vibrations, each in one conformer. The entropy of modes under about 100 cm⁻¹ is damped by Grimme's formula. All the methods share these terms.", "rates": "Transition-state theory from the free reactants over each saddle, with Eckart's tunnelling. That is in series with their meeting, as hard spheres 5 Å across, and with the products' parting, by detailed balance with such a meeting (or for a single product, with its falling apart at kT/h). They're forward rates, in the limit of high pressure, with any complex in a steady state. An error of 10 kJ/mol changes one eightfold at 300 °C. The shared entropies' error can be tenfold too, and isn't in the spread."}, "known_errors": ["Against measurements on small molecules, ωB97M-V missed three of our five marks. Its reaction enthalpies are off by 7 kJ/mol on average (8%) in 27 cases with no transition metal, which passed, and by 20 (24%) in 14 with one, which missed. Its 16 rates of abstraction are off threefold on average, which passed. Its 12 other rates are off twentyfold, and their changes between like cases by 106%, which missed. The worst are its only two of transition metals: Ti(NMe2)4 with NH3 is ten million times too slow, for no known reason, and Fe(CO)4 with H2, which changes spin, 20,000 times too fast. Its 20 activation energies are off by 7 kJ/mol (42%), which missed. In that order CCSD(T), which lacks that Ti case, is off by 6%, 16%, elevenfold, eightfold and 21%. Four more cases have no calculated rate. Nearly all the rates are of silanes and germanes, and none is of Mo, W, Ru, Rh or Ir, nor of an exchange between centres, a silylation, an addition to an oxo or a transfer of O.", "In 47 random cases with a rate, most of them small, a separate search from other random starts gave one over ten times higher in 1 (2%), by 300,000 times, and over ten times lower in 2.", "DFT refines only the potential's lowest saddle for a stage, unless that fails. "], "molecules": {"Pt(CH3)2(cod)": {"spin": "singlet", "reacting_bonds": ["C–H 1.10 Å, order 0.96"], "charges_e": ["Pt +0.36", "C -0.27"], "dipole_D": 3.82, "symmetry_number": 2}, "OH": {"spin": "doublet", "dipole_D": 1.75, "symmetry_number": 1}, "Pt(CH2)(CH3)(cod)": {"spin": "doublet", "charges_e": ["Pt +0.35"], "dipole_D": 3.78, "symmetry_number": 1}, "H2O": {"spin": "singlet", "reacting_bonds": ["O–H 0.96 Å, order 1.00"], "dipole_D": 2.05, "symmetry_number": 2}}, "reaction_enthalpy_at_298_K_kJ_mol": {"ωB97M-V": -84.7, "PW6B95-D3(BJ)": -85.7, "PBE0-D3(BJ)": -87.7, "r²SCAN-D4": -94.6, "range": "9.9 kJ/mol, 11% of their mean size", "signs": "agree"}, "of_which_zero_point_kJ_mol": -0.9, "reaction_entropy_at_298_K_J_mol_K": 12.7, "ωB97M-V_reaction_free_energy_at_1_bar_kJ_mol": {"100 °C": -89.6, "200 °C": -91.0, "300 °C": -92.5, "400 °C": -94.0}, "paths": [{"whole_spin": "doublet", "tries": 88, "path": "The lowest found. A lower one may exist.", "stages": [{"no_barrier": "On the potential the free reactants can fall together into the products' complex with no barrier. ωB97X-D3(BJ) single points at 20 places on that approach, from +6 to -103 kJ/mol over those molecules in their lowest spins, show none over 4 kJ/mol, though one between two of them wouldn't show, and that functional and basis tend to bind more than ωB97M-V does."}], "lowest_complexes_found": [{"what": "the products' complex", "enthalpy_over_the_free_reactants_at_298_K_kJ_mol": {"ωB97M-V": -109.5, "PW6B95-D3(BJ)": -108.6, "PBE0-D3(BJ)": -112.2, "r²SCAN-D4": -119.7, "range": "11.1 kJ/mol, 10% of their mean size", "signs": "agree"}, "entropy_at_298_K_J_mol_K": -107.7, "parting": ["C–H 2.51 Å, order 0.04"], "forming": ["O–H 0.97 Å, order 0.96"], "charge_on_the_first_reactants_atoms_e": 0.17, "spin_on_them": 0.98}, {"what": "the reactants' complex", "enthalpy_over_the_free_reactants_at_298_K_kJ_mol": {"ωB97M-V": -89.1, "PW6B95-D3(BJ)": -89.6, "PBE0-D3(BJ)": -90.5, "r²SCAN-D4": -110.8, "range": "21.7 kJ/mol, 23% of their mean size", "signs": "agree"}, "entropy_at_298_K_J_mol_K": -143.6, "parting": ["C–H 1.10 Å, order 0.94"], "forming": ["O–H 2.66 Å, order 0.00"], "other_bonds_between_the_two": ["Pt–O 2.00 Å, order 0.86"], "charge_on_the_first_reactants_atoms_e": 0.31, "spin_on_them": 0.89}]}], "rates": {"no_saddle": "The methods enter only by the reaction's free energy, so their agreement says nothing of the rate's error.", "°C": [100, 200, 300, 400], "log10_rate_constant_cm3_per_molecule_and_s": {"hard spheres": [-9.3, -9.2, -9.2, -9.1]}, "ωB97M-V_log10_chance_per_collision": [0.0, 0.0, 0.0, 0.0], "ωB97M-V_limited_at_300_°C_by": "the reactants' meeting, so this is only a ceiling, and the need to line up can make the real rate far lower"}, "run_times": ["search over shapes, conformers and spins, with the learned potential OrbMol-v2, 2 runs (28 to 29 atoms): 115 to 180 s each on 16 vCPUs (AMD EPYC).", "ωB97X-D3(BJ) relaxations and vibrations, and single points in four functionals, in PySCF, 2 runs (28 to 29 atoms): 2,460 to 5,111 s each on 8 vCPUs (AMD EPYC).", "search over shapes, conformers and spins, with the learned potential OrbMol-v2, 2 runs (2 to 3 atoms): 9 to 13 s each on 4 vCPUs (Intel Xeon).", "ωB97X-D3(BJ) relaxations and vibrations, and single points in four functionals, in PySCF, 2 runs (2 to 3 atoms): 7 to 18 s each on 4 vCPUs (AMD EPYC).", "search for a reaction's path, with the learned potential OrbMol-v2 (31 atoms): 1,998 s on 16 vCPUs (AMD EPYC).", "ωB97X-D3(BJ) single points along a path, in PySCF (31 atoms): 2,062 s on 16 vCPUs (AMD EPYC).", "ωB97X-D3(BJ) relaxation of a complex, its vibrations, and single points in four functionals, in PySCF, 2 runs (31 atoms): 5,403 to 6,253 s each on 16 vCPUs (AMD EPYC)."]}